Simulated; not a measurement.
{"property": "segregation of a dopant, solute or vacancy to a planar fault", "host": "ZnO", "host_structure": "wurtzite", "fault": "I2 stacking fault on (0 0 0 1)", "guest": "Hg on a site of Zn, neutral", "series": ["Guests on sites of Zn at the I2 stacking fault on (0 0 0 1) in wurtzite ZnO"], "definition": "A segregation energy is that of the cell with the guest at a site, less that with it at the reference, 12.7 Å from the fault's middle. A negative one means that the fault binds the guest. The record is for this charge alone, which needn't be the stable one.", "method": "r²SCAN, with plane waves and PAW, in a fixed periodic cell of 240 sites, in which the faults lie 26 Å apart and the guest 11.2 Å from its images. The learned potential PET-MAD, which knows no charge, relaxed 24 starts, with the guest or its neighbours pushed off each site. r²SCAN relaxed every atom, from each ideal site, shaken and without symmetry. The plane waves faded out smoothly about a cutoff of 540 eV, with Gaussian smearing of 0.01 eV, and energies are taken to zero width. The k-mesh was 2×2×1, shifted off Γ. The DFT code's search for lower electronic states ran on each final structure, and included magnetic ones. HSE06 and PBEsol repeated the main sites as single points on r²SCAN's structures, at 510 and 510 eV. The structures were scaled by 0.999 for PBEsol, which brings the pure host to that functional's own volume. There is no spin–orbit coupling, and no vibration or temperature. Neighbours are listed out to 2.40 Å, or to 1.22 times the nearest one's distance if that is more.", "known_errors": "No segregation energy has been checked against a measurement. Wider or longer cells moved ten guests' energies by 0.003 eV (3%) on average, and at most by 0.019. A search with about three times the starts, and harder shakes, changed one of 32 cases drawn at random by over 0.01 eV: an interstitial H, by 0.08. None of those guests had a lone pair.", "segregation_energy_on_the_site_nearest_the_fault's_middle_eV": {"r2SCAN": -0.065, "HSE06": -0.078, "PBEsol": -0.053}, "agreement": "The methods agree on the sign. They span 0.025, or 38% of their mean size.", "sites": [{"height_ang": 0.32, "segregation_energy_eV": {"r2SCAN": -0.065, "HSE06": -0.078, "PBEsol": -0.053}, "r2SCAN": {"without_the_guest": {"stacking": "cubic", "neighbours_ang": "3 O at 1.972, 1 O at 1.982", "bader_charge_e": 1.28}, "neighbours_ang": "3 O at 2.220, 1 O at 2.261", "move_off_the_site_ang": 0.03, "bader_charge_e": 0.91, "gap_on_a_mesh_that_misses_the_band_edges_eV": 1.69}}, {"height_ang": -2.3, "segregation_energy_eV": {"r2SCAN": -0.032, "HSE06": -0.039, "PBEsol": -0.027}, "r2SCAN": {"without_the_guest": {"stacking": "cubic", "neighbours_ang": "3 O at 1.972, 1 O at 1.982", "bader_charge_e": 1.29}, "neighbours_ang": "3 O at 2.228, 1 O at 2.236", "move_off_the_site_ang": 0.03, "bader_charge_e": 0.92, "gap_on_a_mesh_that_misses_the_band_edges_eV": 1.7}}, {"height_ang": 2.93, "segregation_energy_eV": {"r2SCAN": -0.031}, "r2SCAN": {"without_the_guest": {"stacking": "hexagonal", "neighbours_ang": "3 O at 1.972, 1 O at 1.977", "bader_charge_e": 1.28}, "neighbours_ang": "3 O at 2.219, 1 O at 2.257", "move_off_the_site_ang": 0.04, "bader_charge_e": 0.92, "gap_on_a_mesh_that_misses_the_band_edges_eV": 1.69}}, {"height_ang": -4.91, "segregation_energy_eV": {"r2SCAN": 0.004}, "r2SCAN": {"without_the_guest": {"stacking": "hexagonal", "neighbours_ang": "3 O at 1.971, 1 O at 1.977", "bader_charge_e": 1.29}, "neighbours_ang": "3 O at 2.227, 1 O at 2.232", "move_off_the_site_ang": 0.02, "bader_charge_e": 0.92, "gap_on_a_mesh_that_misses_the_band_edges_eV": 1.72}}, {"height_ang": 10.75, "segregation_energy_eV": {"r2SCAN": 0.0}, "r2SCAN": {"without_the_guest": {"stacking": "hexagonal", "neighbours_ang": "3 O at 1.971, 1 O at 1.977", "bader_charge_e": 1.29}, "neighbours_ang": "3 O at 2.227, 1 O at 2.235", "move_off_the_site_ang": 0.02, "bader_charge_e": 0.92, "gap_on_a_mesh_that_misses_the_band_edges_eV": 1.76}}, {"height_ang": -12.73, "role": "the reference", "stands_at_eV": 0.0, "r2SCAN": {"without_the_guest": {"stacking": "hexagonal", "neighbours_ang": "3 O at 1.971, 1 O at 1.977", "bader_charge_e": 1.29}, "neighbours_ang": "3 O at 2.227, 1 O at 2.235", "move_off_the_site_ang": 0.02, "bader_charge_e": 0.92, "gap_on_a_mesh_that_misses_the_band_edges_eV": 1.78}}], "change_in_the_fault's_energy_for_each_percent_of_those_sites_mJ_per_m2": {"about": "It's an estimate for dilute guests spread at random, with no segregation. One part sums the energies on the 4 atomic planes of Zn nearest the fault, and is uncertain by about 0.4, from the reference alone. The other is from the fault's own stress, as each per cent changes the lattice by +0.132%, taken as alike along all axes.", "r2SCAN": -0.5, "its_parts": {"from_the_sites": -2.2, "from_the_lattice": 1.7}}, "relaxation_volume_at_the_reference_from_the_cell's_pressure_r2SCAN_ang3": 9.4, "clean_fault_r2SCAN": {"energy_mJ_per_m2": 68.4, "expansion_along_the_normal_ang": 0.025, "volume_for_each_site_ang3": 11.82}, "perfect_crystal_r2SCAN": {"space_group": "P6_3mc (186)", "unstrained_cell_to_which_the_indices_refer": {"a_ang": 3.236, "b_ang": 3.236, "c_ang": 5.212, "alpha": 90.0, "beta": 90.0, "gamma": 120.0}, "bulk_modulus_at_fixed_shape_and_sites_GPa": 150, "unstrained_gap_eV": 1.26}, "structures_r2SCAN": {"about": "The atoms are those nearest the guest, in Å from it, with z along the fault's normal.", "cell_ang": [[9.707, -5.604, 0.0], [0.0, 11.208, 0.0], [-1.618, -0.934, 26.083]], "at_a_height_of_0.32_ang": ["Hg 0.000 0.000 0.000", "O -1.826 -1.055 -0.693", "O 0.000 2.108 -0.693", "O 1.826 -1.055 -0.693", "O 0.000 -0.001 2.261", "Zn 0.000 1.905 -2.653", "Zn -1.650 -0.954 -2.653", "Zn 1.650 -0.954 -2.653", "Zn 1.654 0.954 2.688", "Zn -1.654 0.954 2.688", "Zn 0.000 -1.911 2.688", "Zn 1.654 2.855 0.032", "Zn 3.300 0.004 0.032", "Zn -3.300 0.004 0.032", "Zn -1.655 2.854 0.032", "Zn -1.646 -2.861 0.032", "Zn 1.645 -2.862 0.032"], "at_the_reference": ["Hg 0.000 0.000 0.000", "O -1.818 -1.050 -0.743", "O 1.818 -1.050 -0.743", "O 0.000 2.099 -0.743", "O 0.000 0.000 2.235", "O 0.000 0.000 -3.251", "Zn 1.661 -0.959 2.644", "Zn 0.000 1.918 2.644", "Zn -1.661 -0.959 2.644", "Zn 1.648 2.851 -0.020", "Zn 3.293 0.002 -0.020", "Zn -1.645 -2.853 -0.020", "Zn 1.645 -2.853 -0.020", "Zn -3.293 0.002 -0.020", "Zn -1.649 2.851 -0.020", "Zn -1.644 -0.949 -2.695", "Zn 1.644 -0.949 -2.694", "Zn 0.000 1.898 -2.694"]}, "run_times": ["r²SCAN relaxation of the perfect crystal, in the DFT code (4 atoms): 13 s on 8 vCPUs (AMD EPYC).", "r²SCAN relaxation of a fault, with single points of it and of the perfect crystal, in the DFT code (20 atoms): 61 s on 16 vCPUs (AMD EPYC).", "a search of a guest's sites and forms on the learned potential PET-MAD (240 atoms): 165 s on 16 vCPUs (AMD EPYC).", "r²SCAN runs of the wide cell without a guest, in the DFT code, 2 runs (240 atoms): 62 to 207 s each on 16 vCPUs (AMD EPYC, Intel Xeon).", "r²SCAN relaxation and single point of a guest at one site, in the DFT code, 6 runs (240 atoms): 469 to 1,698 s each on 16 vCPUs (AMD EPYC, Intel Xeon).", "HSE06 single points on r²SCAN's structures, in the DFT code (240 atoms): 87 s on one H100.", "PBEsol search for the perfect crystal's volume, in the DFT code (4 atoms): 4 s on 8 vCPUs (AMD EPYC).", "PBEsol single points on r²SCAN's structures, in the DFT code, 3 runs (240 atoms): 262 to 923 s each on 16 vCPUs (AMD EPYC, Intel Xeon)."]}